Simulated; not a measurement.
{"formula": "KBaSbO4", "space_group": "I4mm", "property": "orbital make-up of the electronic states", "method": {"name": "r²SCAN, with Löwdin's projections of the states", "program": "our DFT code", "known_error": "In our tests on 61 crystals, our DFT code and VASP agreed within 0.05 eV on a centre and 1 point on a share nine times in ten, but another choice of orbitals often changes a share by 10 to 60% of itself, and typically moves a centre by 0.1 eV, or by 0.3 for an early metal's d and 0.7 for a metal's p."}, "notes": ["Our DFT code projects the states on free atoms' orbitals, made orthogonal by Löwdin's method, and our own script averages over energy, so counts and shares are approximate.", "A shell's centre is the mean energy of the middle 80% of its filled states, over all its element's atoms, and its marks are the means around their 10% and 90% points. Its count includes its share of the bonds, so a formally empty shell has one too.", "What a shell has below the lowest energy that is counted, as in the 2s bands of N, O and F, is left out, so its count can be short.", "Energies are from the valence-band top, and states are counted down to −12 eV, or −17 for K 3p, Ba 5p and Sb 5s. A shell may have gaps between its marks, so its centre is a mean and needn't be a level. Weight in a distant band can pull a mark far out, and the centre too.", "The shares of the highest filled and the lowest empty state are means over any states that are degenerate with them. Those within 0.3 eV can differ, since a flatter band nearby can outweigh that state.", "The rest of the states lies in shells that aren't named, such as most elements' outer s, or in no orbital, as between the atoms. Most metals' empty p shells aren't projected on, so their neighbours' counts and shares take in part of that weight.", "The empty d shell of Ba is projected on for the shares, and not for the counts.", "The d shell of Ba is wide enough to take in part of the neighbours' states, so its weight in the filled states can be too high.", "These states are calculated without spin–orbit coupling, which would split Ba 5p and Sb 5p.", "The remaining notes are on the crystal's structure and ground state.", "The gap in r²SCAN is typically 20 to 30% too narrow, by our tests."], "values": {"filled_shells": {"K 3p": {"electrons_per_atom": 6.0, "centre_eV": -11.62, "lower_mark_eV": -11.7, "upper_mark_eV": -11.5}, "Ba 5p": {"electrons_per_atom": 5.9, "centre_eV": -10.48, "lower_mark_eV": -10.7, "upper_mark_eV": -9.4}, "Sb 5s": {"electrons_per_atom": 0.7, "centre_eV": -7.7, "lower_mark_eV": -10.1, "upper_mark_eV": -4.0}, "Sb 5p": {"electrons_per_atom": 1.1, "centre_eV": -4.38, "lower_mark_eV": -7.3, "upper_mark_eV": -2.2}, "O 2p": {"electrons_per_atom": 5.2, "centre_eV": -1.69, "lower_mark_eV": -5.1, "upper_mark_eV": -0.4}}, "shares_within_0.3_eV_of_the_valence_band_top_percent": {"O 2p": 96, "Ba 5d": 2, "the rest": 2}, "shares_within_0.3_eV_of_the_conduction_band_bottom_percent": {"O 2p": 37, "Sb 5s": 29, "Ba 5d": 2, "Sb 5p": 1, "the rest": 32}, "shares_of_the_highest_filled_state_percent": {"O 2p": 98, "the rest": 2}, "shares_of_the_lowest_empty_state_percent": {"O 2p": 35, "Sb 5s": 26, "Ba 5d": 1, "the rest": 38}}, "structure": {"cell": {"a": 4.058, "c": 13.243}, "sites": [["K", "2a", 0, 0, 0], ["Ba", "2a", 0, 0, 0.3024], ["Sb", "2a", 0, 0, 0.6442], ["O", "2a", 0, 0, 0.4995], ["O", "2a", 0, 0, 0.7931], ["O", "4b", 0, 0.5, 0.1535]], "relaxed_in": "r²SCAN", "starting_structure": "a guess, made by putting other elements into another crystal's structure, and relaxing or resizing it with learned potentials"}, "ground_state": {"method": "r²SCAN", "program": "our DFT code", "energy_above_hull_meV_per_atom": 0, "magnetic_order": "none"}, "notes_on_the_results": {"notes": ["The highest energy at which K 3p holds most of the states is −11.52 eV, and the next band begins 0.65 eV above that. The highest energy at which Ba 5p holds most of the states is −10.22 eV, and the next band begins 0.85 eV above that."]}, "run_times": {"this_property": ["Our DFT code, r²SCAN single point with density of states, 2 runs (7 atoms, 7×7×7 k-mesh, 14×14×14 k-mesh for the density of states): 8 to 19 s each on 16 vCPUs.", "Of these, the runs added for the analysis of the shells (methods run: r²SCAN) used 2.1 vCPU-minutes.", "Of these, the runs added for the analysis of the band edges (methods run: r²SCAN) used 5.1 vCPU-minutes.", "A calculation may also rest on runs that weren't added for it."]}}